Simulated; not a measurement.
{"series": "Adsorption of compounds of Ta on Si(110), with one H on each top Si atom", "what_changes": "the ligands", "about": "These values are gathered from the members' own records, and the series may have further members that aren't given here. A pair of members is compared in the methods that have both. The methods disagree on it if two put it in opposite orders, each by more than any stated margin, and it's otherwise too close to tell if one is within that margin. Signs are counted likewise. A percentage is null where the mean size is within the margin. Agreement between methods doesn't show that they're right.", "quantities": [{"quantity": "adsorption energy, in eV", "methods_and_checks": ["Plane-wave PAW DFT, with one adsorbate in a periodic slab's cell. A learned potential proposed the poses, r²SCAN+rVV10 relaxed the best, and the other functionals took its lowest structure, which they relaxed again on metals and left as it was elsewhere, so another form may be lower in them. Each value is for the lowest structure found in which the adsorbate stays whole, counted from the clean slab and the free adsorbate, and is negative for binding. A member that reacted in every start, or in effect in its lowest structure, is missing. Reactions weren't searched for and no barrier was calculated, so a member with no remark on a lower product may be only metastable too. Members can also differ in their cell, as each one's coverage shows, and unlike surfaces in their slab's thickness and in how fully they're ended."], "members": [{"member": "TaCl5", "note": "0.8 per nm²; Ta partly bonded to the surface's H at 2.49 Å; its class is unchecked against measurements", "r²SCAN+rVV10": -0.46, "rev-vdW-DF2": -0.44, "RPBE-D3": -0.46, "HSE06-D3": -0.67, "ωB97M-V": -0.56}, {"member": "Ta(NMe2)5", "note": "0.8 per nm²; no bond to the surface; its class is unchecked against measurements", "r²SCAN+rVV10": -0.65, "rev-vdW-DF2": -0.66, "RPBE-D3": -0.64, "HSE06-D3": -0.79, "ωB97M-V": -0.8}, {"member": "Ta(NtBu)(NEt2)3", "note": "0.6 per nm²; no bond to the surface; its class is unchecked against measurements", "r²SCAN+rVV10": -0.8, "rev-vdW-DF2": -0.8, "RPBE-D3": -0.77, "HSE06-D3": -0.96, "ωB97M-V": -0.99}], "agreement": {"margin": 0.05, "all methods": {"on_each_member's_sign": {"agree": 3, "disagree": 0}, "on_each_pair's_order": {"agree": 3, "disagree": 0}}, "rev-vdW-DF2 against r²SCAN+rVV10": {"on_each_member's_sign": {"agree": 3, "disagree": 0}, "on_each_pair's_order": {"agree": 3, "disagree": 0}, "mean_difference": 0.00333, "mean_absolute_difference_as_percent_of_the_mean_size": 1.6, "mean_absolute_difference_in_changes_between_members_as_percent_of_their_mean_size": 8.8}, "RPBE-D3 against r²SCAN+rVV10": {"on_each_member's_sign": {"agree": 3, "disagree": 0}, "on_each_pair's_order": {"agree": 3, "disagree": 0}, "mean_difference": 0.0133, "mean_absolute_difference_as_percent_of_the_mean_size": 2.1, "mean_absolute_difference_in_changes_between_members_as_percent_of_their_mean_size": 8.8}, "HSE06-D3 against r²SCAN+rVV10": {"on_each_member's_sign": {"agree": 3, "disagree": 0}, "on_each_pair's_order": {"agree": 3, "disagree": 0}, "mean_difference": -0.17, "mean_absolute_difference_as_percent_of_the_mean_size": 26.7, "mean_absolute_difference_in_changes_between_members_as_percent_of_their_mean_size": 20.6}, "ωB97M-V against r²SCAN+rVV10": {"on_each_member's_sign": {"agree": 3, "disagree": 0}, "on_each_pair's_order": {"agree": 3, "disagree": 0}, "mean_difference": -0.147, "mean_absolute_difference_as_percent_of_the_mean_size": 23.0, "mean_absolute_difference_in_changes_between_members_as_percent_of_their_mean_size": 26.5}}}]}